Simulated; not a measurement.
{"title": "Electromigration through the bulk of AuAl2: activation energies and diffusion coefficients", "crystal": {"formula": "AuAl2", "structure": "fluorite", "space group": "Fm-3m (225)", "r²SCAN conventional cell's edges in Å, and its angles": [6.012, 6.012, 6.012, 90.0, 90.0, 90.0]}, "method": "Plane-wave PAW DFT in our DFT code, in a periodic cell of 96 sites, at the perfect crystal's lattice at 0 K, with no spin–orbit coupling or zero-point energy. The learned potential PET-MAD proposed the starting structures, and gives none of the values. Structures and vibrations are r²SCAN's, without spin, with 0.25 eV of Gaussian smearing and k-points about 0.26 Å⁻¹ apart. Energies are single points on an interpolated mesh that is three times as fine, extrapolated from 0.15 eV of smearing to none, each with a search for lower electronic and magnetic states at 0.37 Å⁻¹. PBEsol and RPBE take those structures, scaled to their own volumes of the crystal. The smooth cutoff's middle is 420 eV in r²SCAN and 360 eV in the others. Each energy is corrected to zero pressure, by r²SCAN's stress and bulk modulus. Saddles are from climbing-image elastic bands, and each carrier counts only the lowest routes that were found.", "lab_check": "This method missed its lab check. The main method differed from the measured values of 12 energies of vacancies' formation and migration by 12% on average; 5 elements' activation energies of self-diffusion by 3% on average; 5 elements' diffusion coefficients at high temperatures by a factor of 6.9 on average (all too low); 7 tracers' activation energies in compounds by 27% on average (5 too high); and 4 tracers' diffusion coefficients in compounds by a factor of 110 on average (all too low). Those are in Al, Co, Cu, Mo, MoSi2, Ni2Si, Ni3Al, NiAl, TiAl and W, and we found no firm value for Ru, Rh or Ir. Only the compounds' tracers were outside our limits. Compounds were taken as exactly stoichiometric, though a slight excess of one element can move their energies by more than these misses.", "our_tests": "In r²SCAN, in five or six crystals of high symmetry, cells of over twice the size moved 24 single defects' formation energies by 2% on average (0.13 eV at most), and 10 vacancies' barriers by 2% (0.08 eV). One of those cells' 9 searches for an interstitial missed its lowest form, by 0.2 eV. Denser k-points moved such energies by under 1% on average, and prefactors by up to threefold. A second search, on another potential, repeated 20 of 20 defects' barriers, and VASP's single points differed on 13 by under 1% on average (0.04 eV at most). A search can still miss a lower form or route. ", "about": "A current moves atoms by biasing their diffusion, and this gives that diffusion through the bulk, from the listed carriers alone. Their walks' count of parallel paths can be threefold off. A narrow line's surfaces and boundaries are usually faster. An activation energy is the slope of an Arrhenius plot at 300 °C, and includes the carrier's formation. An element's D is its drift speed under a unit force on its atoms, times kT. It counts only net transport. Cycles that swap like atoms add nothing to it, so a tracer can diffuse many times faster, with a lower activation energy. The faster element's drift first changes the composition, while a void needs whole formula units to leave, whose D is that with the composition kept. The divacancy has one vacancy of each element, and an antisite's vacancy is on the sites that the antisite has joined. Defects are dilute and in equilibrium, which a real film may be far from at 400 °C or less. All methods take their entropies from r²SCAN's classical harmonic vibrations, with any under 1.0 THz raised to that, and with an even thermal expansion to first order. Electrons' and spins' entropies are left out. A compound's formation energies are effective ones: the slope of the Arrhenius plot of a defect's number at 300 °C, at a fixed composition, which is about zero for the defect that holds an excess. An excess of either element is held in solution, though a real crystal may shed it as another phase. The temperatures stand for a working chip, an accelerated test and the hottest step in making its wiring, at zero pressure. The current's force isn't calculated here.", "by composition": {"stoichiometric": {"in any direction": {"each carrier's activation energy at its limiting saddle, eV": {"Al vacancy": {"r²SCAN": 2.66, "PBEsol": 2.6, "RPBE": 2.11}, "Au vacancy": {"r²SCAN": 4.11, "PBEsol": 3.79, "RPBE": 3.33}, "Al antisite with a vacancy": {"r²SCAN": 5.07, "PBEsol": 4.67, "RPBE": 4.11}, "Au antisite with a vacancy": {"r²SCAN": 3.85, "PBEsol": 3.79, "RPBE": 3.09}, "divacancy": {"r²SCAN": 4.68, "PBEsol": 4.3, "RPBE": 3.88}, "Al interstitial": {"r²SCAN": 2.74, "PBEsol": 2.38, "RPBE": 2.34}, "Au interstitial": {"r²SCAN": 2.88, "PBEsol": 2.62, "RPBE": 2.43}}, "Al": {"set mainly, in r²SCAN at 300 °C, by the": "Al vacancy", "activation energy, eV": {"r²SCAN": 2.66, "PBEsol": 2.4, "RPBE": 2.11, "spread": "0.55 eV, or 23% of their mean size"}, "r²SCAN prefactor, cm²/s": 0.4, "r²SCAN activation volume, in atoms' volumes": 1.01, "log10 of D, in cm²/s": {"100 °C": {"r²SCAN": -36.3, "PBEsol": -33.4, "RPBE": -29.0, "spread": 7.3}, "300 °C": {"r²SCAN": -23.8, "PBEsol": -22.2, "RPBE": -19.0, "spread": 4.8}, "400 °C": {"r²SCAN": -20.3, "PBEsol": -19.0, "RPBE": -16.3, "spread": 4.0}}}, "Au": {"set mainly, in r²SCAN at 300 °C, by the": "Au interstitial", "activation energy, eV": {"r²SCAN": 2.88, "PBEsol": 2.62, "RPBE": 2.43, "spread": "0.45 eV, or 17% of their mean size"}, "r²SCAN prefactor, cm²/s": 0.05, "r²SCAN activation volume, in atoms' volumes": -0.01, "log10 of D, in cm²/s": {"100 °C": {"r²SCAN": -40.2, "PBEsol": -36.7, "RPBE": -34.2, "spread": 6.0}, "300 °C": {"r²SCAN": -26.7, "PBEsol": -24.3, "RPBE": -22.7, "spread": 4.0}, "400 °C": {"r²SCAN": -22.9, "PBEsol": -20.9, "RPBE": -19.6, "spread": 3.3}}}, "whole formula units": {"set mainly, in r²SCAN at 300 °C, by the": "Au interstitial", "activation energy, eV": {"r²SCAN": 2.88, "PBEsol": 2.62, "RPBE": 2.43, "spread": "0.45 eV, or 17% of their mean size"}, "r²SCAN prefactor, cm²/s": 0.1, "r²SCAN activation volume, in atoms' volumes": 0.0, "log10 of D, in cm²/s": {"100 °C": {"r²SCAN": -39.8, "PBEsol": -36.2, "RPBE": -33.7, "spread": 6.1}, "300 °C": {"r²SCAN": -26.2, "PBEsol": -23.8, "RPBE": -22.3, "spread": 3.9}, "400 °C": {"r²SCAN": -22.4, "PBEsol": -20.4, "RPBE": -19.1, "spread": 3.3}}}}}, "0.2 at.% more Al": {"in any direction": {"each carrier's activation energy at its limiting saddle, eV": {"Al vacancy": {"r²SCAN": 3.13, "PBEsol": 3.04, "RPBE": 2.5}, "Au vacancy": {"r²SCAN": 3.17, "PBEsol": 2.91, "RPBE": 2.55}, "Al antisite with a vacancy": {"r²SCAN": 2.72, "PBEsol": 2.48, "RPBE": 2.16}, "Au antisite with a vacancy": {"r²SCAN": 5.73, "PBEsol": 5.54, "RPBE": 4.65}, "divacancy": {"r²SCAN": 4.21, "PBEsol": 3.86, "RPBE": 3.49}, "Al interstitial": {"r²SCAN": 2.27, "PBEsol": 1.94, "RPBE": 1.95}, "Au interstitial": {"r²SCAN": 3.82, "PBEsol": 3.5, "RPBE": 3.21}}, "Al": {"set mainly, in r²SCAN at 300 °C, by the": "Al interstitial", "activation energy, eV": {"r²SCAN": 2.27, "PBEsol": 1.94, "RPBE": 1.95, "spread": "0.33 eV, or 16% of their mean size"}, "r²SCAN prefactor, cm²/s": 0.004, "r²SCAN activation volume, in atoms' volumes": -0.34, "log10 of D, in cm²/s": {"100 °C": {"r²SCAN": -33.0, "PBEsol": -28.5, "RPBE": -28.6, "spread": 4.5}, "300 °C": {"r²SCAN": -22.3, "PBEsol": -19.4, "RPBE": -19.5, "spread": 2.9}, "400 °C": {"r²SCAN": -19.3, "PBEsol": -16.9, "RPBE": -16.9, "spread": 2.4}}}, "Au": {"set mainly, in r²SCAN at 300 °C, by the": "Al antisite with a vacancy", "activation energy, eV": {"r²SCAN": 2.72, "PBEsol": 2.49, "RPBE": 2.17, "spread": "0.55 eV, or 23% of their mean size"}, "r²SCAN prefactor, cm²/s": 0.005, "r²SCAN activation volume, in atoms' volumes": 0.56, "log10 of D, in cm²/s": {"100 °C": {"r²SCAN": -39.0, "PBEsol": -35.8, "RPBE": -31.5, "spread": 7.5}, "300 °C": {"r²SCAN": -26.2, "PBEsol": -24.1, "RPBE": -21.3, "spread": 4.9}, "400 °C": {"r²SCAN": -22.7, "PBEsol": -20.9, "RPBE": -18.5, "spread": 4.2}}}, "whole formula units": {"set mainly, in r²SCAN at 300 °C, by the": "Al antisite with a vacancy", "activation energy, eV": {"r²SCAN": 2.72, "PBEsol": 2.49, "RPBE": 2.16, "spread": "0.56 eV, or 23% of their mean size"}, "r²SCAN prefactor, cm²/s": 0.02, "r²SCAN activation volume, in atoms' volumes": 0.56, "log10 of D, in cm²/s": {"100 °C": {"r²SCAN": -38.6, "PBEsol": -35.3, "RPBE": -31.0, "spread": 7.6}, "300 °C": {"r²SCAN": -25.7, "PBEsol": -23.6, "RPBE": -20.8, "spread": 4.9}, "400 °C": {"r²SCAN": -22.2, "PBEsol": -20.4, "RPBE": -18.0, "spread": 4.2}}}}}, "0.2 at.% more Au": {"in any direction": {"each carrier's activation energy at its limiting saddle, eV": {"Al vacancy": {"r²SCAN": 2.19, "PBEsol": 2.15, "RPBE": 1.73}, "Au vacancy": {"r²SCAN": 5.05, "PBEsol": 4.69, "RPBE": 4.1}, "Al antisite with a vacancy": {"r²SCAN": 7.42, "PBEsol": 6.93, "RPBE": 6.05}, "Au antisite with a vacancy": {"r²SCAN": 1.97, "PBEsol": 1.98, "RPBE": 1.54}, "divacancy": {"r²SCAN": 5.15, "PBEsol": 4.75, "RPBE": 4.26}, "Al interstitial": {"r²SCAN": 3.21, "PBEsol": 2.83, "RPBE": 2.72}, "Au interstitial": {"r²SCAN": 1.94, "PBEsol": 1.72, "RPBE": 1.66}}, "Al": {"set mainly, in r²SCAN at 300 °C, by the": "Al vacancy", "activation energy, eV": {"r²SCAN": 2.14, "PBEsol": 2.14, "RPBE": 1.71, "spread": "0.44 eV, or 22% of their mean size"}, "r²SCAN prefactor, cm²/s": 0.02, "r²SCAN activation volume, in atoms' volumes": 0.97, "log10 of D, in cm²/s": {"100 °C": {"r²SCAN": -30.5, "PBEsol": -30.3, "RPBE": -24.5, "spread": 6.0}, "300 °C": {"r²SCAN": -20.6, "PBEsol": -20.4, "RPBE": -16.6, "spread": 4.0}, "400 °C": {"r²SCAN": -17.8, "PBEsol": -17.6, "RPBE": -14.4, "spread": 3.4}}}, "Au": {"set mainly, in r²SCAN at 300 °C, by the": "Au interstitial", "activation energy, eV": {"r²SCAN": 1.94, "PBEsol": 1.72, "RPBE": 1.58, "spread": "0.36 eV, or 21% of their mean size"}, "r²SCAN prefactor, cm²/s": 0.0004, "r²SCAN activation volume, in atoms' volumes": -0.06, "log10 of D, in cm²/s": {"100 °C": {"r²SCAN": -29.6, "PBEsol": -26.7, "RPBE": -25.0, "spread": 4.6}, "300 °C": {"r²SCAN": -20.5, "PBEsol": -18.5, "RPBE": -17.6, "spread": 2.9}, "400 °C": {"r²SCAN": -17.9, "PBEsol": -16.3, "RPBE": -15.5, "spread": 2.4}}}, "whole formula units": {"set mainly, in r²SCAN at 300 °C, by the": "Al vacancy", "shares in that control, as d ln D / d ln(the carrier's rate)": {"Al vacancy": 0.62, "Au interstitial": 0.32}, "activation energy, eV": {"r²SCAN": 2.1, "PBEsol": 2.14, "RPBE": 1.64, "spread": "0.49 eV, or 25% of their mean size"}, "r²SCAN prefactor, cm²/s": 0.007, "r²SCAN activation volume, in atoms' volumes": 0.63, "log10 of D, in cm²/s": {"100 °C": {"r²SCAN": -30.4, "PBEsol": -30.2, "RPBE": -25.2, "spread": 5.2}, "300 °C": {"r²SCAN": -20.6, "PBEsol": -20.2, "RPBE": -17.3, "spread": 3.3}, "400 °C": {"r²SCAN": -17.9, "PBEsol": -17.4, "RPBE": -15.2, "spread": 2.7}}}}}}, "for reference, copper, calculated alike": {"set mainly, in r²SCAN at 300 °C, by the": "Cu vacancy", "activation energy, eV": {"r²SCAN": 1.96, "PBEsol": 2.07, "RPBE": 1.68, "spread": "0.39 eV, or 20% of their mean size"}, "r²SCAN prefactor, cm²/s": 0.05, "r²SCAN activation volume, in atoms' volumes": 0.83, "log10 of D, in cm²/s": {"100 °C": {"r²SCAN": -27.8, "PBEsol": -29.3, "RPBE": -24.1, "spread": 5.2}, "300 °C": {"r²SCAN": -18.6, "PBEsol": -19.5, "RPBE": -16.1, "spread": 3.4}, "400 °C": {"r²SCAN": -16.0, "PBEsol": -16.8, "RPBE": -13.9, "spread": 2.9}}}}